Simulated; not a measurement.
{"formula": "YRuIn3", "space_group": "Pm-3m", "property": "orbital make-up of the electronic states", "method": {"name": "r²SCAN, with Löwdin's projections of the states", "program": "our DFT code", "known_error": "In our tests on 61 crystals, our DFT code and VASP agreed within 0.05 eV on a centre and 1 point on a share nine times in ten, but another choice of orbitals often changes a share by 10 to 60% of itself, and typically moves a centre by 0.1 eV, or by 0.3 for an early metal's d and 0.7 for a metal's p."}, "notes": ["Our DFT code projects the states on free atoms' orbitals, made orthogonal by Löwdin's method, and our own script averages over energy, so counts and shares are approximate.", "A shell's centre is the mean energy of the middle 80% of its filled states, over all its element's atoms, and its marks are the means around their 10% and 90% points. Its count includes its share of the bonds, so a formally empty shell has one too.", "Energies are from the Fermi level, and states are counted down to −12 eV, or −17 for Y 4d, In 5s and In 5p. A shell may have gaps between its marks, so its centre is a mean and needn't be a level. Weight in a distant band can pull a mark far out, and the centre too.", "Densities of states are of both spins, and are converged to about 5%, except beside narrow peaks and in dips. Those at the Fermi level are averaged over about 0.1 eV, so beside a steep edge they take in its tail.", "The rest of the states lies in shells that aren't named, such as most elements' outer s, or in no orbital, as between the atoms. Most metals' empty p shells aren't projected on, so their neighbours' counts and shares take in part of that weight.", "The d shell of Y is wide enough to take in part of the neighbours' states, so its weight in the filled states and at the Fermi level can be too high.", "These states are calculated without spin–orbit coupling, which would split In 5p."], "structure": {"cell": {"a": 6.833}, "sites": [["Y", "3c", 0, 0.5, 0.5], ["Ru", "3d", 0.5, 0, 0], ["In", "1b", 0.5, 0.5, 0.5], ["In", "8g", 0.2179, 0.2179, 0.2179]], "relaxed_in": "r²SCAN", "starting_structure": "a guess, made by putting other elements into another crystal's structure, and relaxing or resizing it with learned potentials"}, "values": {"filled_shells": {"Y 4d": {"electrons_per_atom": 2.3, "centre_eV": -2.36, "lower_mark_eV": -6.0, "upper_mark_eV": -0.5}, "Ru 4d": {"electrons_per_atom": 7.5, "centre_eV": -1.69, "lower_mark_eV": -3.5, "upper_mark_eV": -0.6}, "In 5s": {"electrons_per_atom": 1.0, "centre_eV": -5.98, "lower_mark_eV": -8.5, "upper_mark_eV": -2.6}, "In 5p": {"electrons_per_atom": 2.0, "centre_eV": -3.06, "lower_mark_eV": -7.0, "upper_mark_eV": -0.8}}, "states_at_the_fermi_level_per_eV_per_atom": 0.3, "mean_states_per_eV_per_atom_in_ranges_from_the_fermi_level": {"−1.5 to 0 eV": 0.83, "−0.3 to 0 eV": 0.48, "0 to 0.3 eV": 0.32, "0 to 1.5 eV": 0.42}, "shares_at_the_fermi_level_percent": {"Ru 4d": 38, "In 5p": 33, "Y 4d": 20, "In 5s": 6, "the rest": 4}, "states_at_the_fermi_level_per_eV_per_atom_of_its_element": {"Y 4d": 0.3, "Ru 4d": 0.57, "In 5s": 0.028, "In 5p": 0.16}}, "ground_state": {"method": "r²SCAN", "program": "our DFT code", "energy_above_hull_meV_per_atom": 11, "magnetic_order": "none"}, "notes_on_the_results": {"notes": ["Within 1.5 eV of the Fermi level the density of states, per eV and atom and averaged over about 0.1 eV, is highest (1.45) at −1.25 eV. It stays above half of that from −2.03 to −0.73 eV, which reaches beyond those 1.5 eV. Within 1.5 eV of the Fermi level it is lowest (0.29) at +0.10 eV."]}, "run_times": {"this_property": ["Our DFT code, r²SCAN single point with density of states (15 atoms, 5×5×5 k-mesh, 10×10×10 k-mesh for the density of states): 19 s on 16 vCPUs (AMD EPYC)."]}}